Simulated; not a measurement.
{"material": "amorphous Al₅₇Si₄₃ oxynitride with 26% N", "family": "silicate, aluminate and oxynitride glasses", "design": {"Al": 57, "Mg": 0, "Sr": 0, "La": 0, "Y": 0, "Sc": 0, "Ta": 0, "Ti": 0, "nitrogen": 26}, "nominal_atomic_percent": {"Al": 22.64, "Si": 17.08, "O": 44.61, "N": 15.67}, "method": "One small cell of this glass, which a learned potential quenched from the melt. r²SCAN in the DFT code relaxed the atoms without spin, in a cell whose volume the potential had set, and HSE06 was run on the result. A gap lies between a cell's highest filled and lowest empty levels at Γ, so tail and defect states count. The formation energy is from the elements' crystals and O₂ and N₂ molecules, with no correction. The quench is many orders of magnitude faster than any real melt's, and the glass has no hydrogen or pores, so a deposited film may be denser or lighter. This composition may crystallise, unmix or lose nitrogen when it is really melted.", "check_against_measurements": "None of these values has been checked against measurements.", "atoms_in_the_cell": {"Al": 17, "N": 13, "O": 34, "Si": 14}, "shows_crystalline_order": false, "formation_energy_ev_per_atom": -2.448, "r2scan_gap_ev": 3.816, "hse06_gap_ev": 4.743, "relaxation": {"converged": true, "steps": 8, "energy_change_ev": -0.104, "largest_force_left_ev_per_angstrom": 0.034}, "structure_from_the_learned_potential": {"cubic_cell_side_angstrom": 9.82, "positions_angstrom": {"Al": [[5.036, 8.616, 0.912], [0.536, 9.648, 0.082], [2.58, 5.349, 3.736], [8.996, 3.547, 1.036], [7.879, 0.584, 1.269], [4.335, 6.009, 1.28], [4.942, 6.196, 4.908], [0.485, 9.794, 3.334], [3.508, 8.408, 3.089], [7.547, 4.138, 5.704], [3.138, 3.706, 1.125], [4.041, 7.725, 7.687], [4.067, 0.688, 6.073], [7.525, 6.547, 0.821], [6.497, 3.52, 0.431], [4.81, 3.419, 3.071], [6.409, 8.446, 5.976]], "N": [[2.571, 3.664, 9.239], [0.723, 8.692, 4.756], [1.071, 7.121, 6.632], [6.651, 9.278, 7.607], [7.977, 7.695, 5.276], [7.883, 4.829, 0.181], [3.073, 6.356, 8.453], [3.096, 1.891, 5.12], [3.072, 7.08, 4.384], [0.722, 1.751, 3.624], [5.015, 4.161, 1.345], [4.653, 1.396, 7.652], [1.493, 4.157, 4.604]], "O": [[1.277, 2.624, 7.061], [5.199, 7.127, 6.46], [7.994, 6.636, 2.53], [6.238, 3.13, 6.207], [7.362, 0.086, 2.918], [4.432, 8.874, 8.987], [4.998, 4.288, 8.262], [9.686, 3.309, 9.156], [2.774, 5.25, 1.954], [0.349, 5.76, 8.808], [4.858, 9.489, 2.563], [3.147, 4.333, 6.592], [5.499, 9.806, 5.075], [0.182, 4.011, 2.297], [3.208, 2.549, 2.49], [5.801, 6.96, 0.822], [8.312, 4.725, 7.167], [7.733, 2.386, 1.329], [8.648, 0.275, 9.416], [8.078, 7.605, 9.364], [5.716, 2.064, 3.508], [9.175, 8.98, 7.233], [3.192, 8.881, 6.429], [4.267, 4.746, 4.102], [6.168, 0.169, 0.372], [5.782, 7.406, 3.88], [8.635, 3.457, 4.58], [1.422, 1.245, 9.467], [6.744, 5.399, 4.733], [1.23, 8.217, 9.247], [9.652, 9.649, 1.722], [2.406, 9.814, 3.104], [6.601, 2.455, 8.857], [3.612, 7.644, 1.539]], "Si": [[3.406, 4.695, 8.156], [1.391, 6.909, 8.329], [0.199, 3.354, 3.801], [5.937, 0.492, 3.511], [1.352, 2.631, 8.692], [7.328, 6.79, 3.976], [5.564, 0.289, 8.599], [2.219, 3.221, 5.837], [9.509, 8.048, 5.945], [2.399, 1.598, 3.594], [2.073, 7.938, 5.503], [5.595, 2.848, 7.635], [8.076, 8.909, 8.422], [8.926, 4.776, 8.614]]}}, "structure_relaxed_by_dft": {"cubic_cell_side_angstrom": 9.82, "positions_angstrom": {"Al": [[5.047, 8.607, 0.895], [0.553, 9.65, 0.059], [2.566, 5.339, 3.774], [9.007, 3.573, 1.043], [7.904, 0.588, 1.267], [4.418, 6.016, 1.428], [4.922, 6.209, 4.923], [0.475, 9.785, 3.315], [3.55, 8.391, 3.106], [7.565, 4.124, 5.696], [3.151, 3.731, 1.141], [4.025, 7.764, 7.678], [4.025, 0.681, 6.078], [7.557, 6.552, 0.811], [6.51, 3.503, 0.441], [4.808, 3.408, 3.117], [6.434, 8.497, 6.033]], "N": [[2.586, 3.68, 9.247], [0.677, 8.68, 4.732], [1.002, 7.093, 6.6], [6.662, 9.327, 7.636], [7.915, 7.726, 5.226], [7.882, 4.823, 0.165], [3.047, 6.37, 8.358], [3.08, 1.884, 5.111], [3.059, 7.083, 4.403], [0.711, 1.742, 3.581], [5.044, 4.166, 1.393], [4.616, 1.411, 7.645], [1.479, 4.131, 4.617]], "O": [[1.289, 2.593, 7.079], [5.204, 7.189, 6.444], [7.998, 6.599, 2.532], [6.256, 3.125, 6.235], [7.389, 0.089, 2.923], [4.443, 8.9, 8.985], [5.007, 4.313, 8.267], [9.695, 3.296, 9.167], [2.81, 5.264, 2.0], [0.354, 5.759, 8.833], [4.874, 9.501, 2.56], [3.169, 4.275, 6.608], [5.493, 9.782, 5.067], [0.216, 4.025, 2.289], [3.213, 2.55, 2.492], [5.827, 6.957, 0.811], [8.365, 4.704, 7.145], [7.758, 2.392, 1.327], [8.673, 0.316, 9.393], [8.104, 7.647, 9.387], [5.747, 2.065, 3.517], [9.163, 8.953, 7.217], [3.136, 8.888, 6.431], [4.26, 4.736, 4.148], [6.181, 0.166, 0.392], [5.695, 7.288, 3.722], [8.613, 3.458, 4.524], [1.466, 1.253, 9.506], [6.734, 5.416, 4.778], [1.239, 8.229, 9.191], [9.657, 9.628, 1.695], [2.421, 9.794, 3.142], [6.508, 2.404, 8.885], [3.64, 7.639, 1.546]], "Si": [[3.414, 4.712, 8.153], [1.366, 6.902, 8.287], [0.195, 3.346, 3.783], [5.954, 0.492, 3.511], [1.373, 2.626, 8.705], [7.265, 6.779, 3.943], [5.576, 0.35, 8.619], [2.212, 3.202, 5.848], [9.454, 8.039, 5.911], [2.386, 1.592, 3.583], [2.02, 7.93, 5.495], [5.563, 2.857, 7.633], [8.095, 8.942, 8.423], [8.939, 4.756, 8.603]]}}, "run_times": ["a learned potential's quench at 7 K/ps in LAMMPS, 4 melts to a run, 4 runs (398 to 403 atoms): 3,662 to 4,391 s each on 4 vCPUs (AMD EPYC, Intel Xeon).", "a learned potential's quench of 6 small cells in LAMMPS (78 atoms): 215 s on 4 vCPUs (AMD EPYC).", "r²SCAN relaxation, 6 runs (78 to 83 atoms): 27 to 46 s each on 16 vCPUs (AMD EPYC, Intel Xeon).", "r²SCAN single point, 6 runs (78 to 83 atoms): 6 to 13 s each on 16 vCPUs (AMD EPYC, Intel Xeon).", "HSE06 single point, 6 runs (78 to 83 atoms): 16 to 32 s each on 16 vCPUs (AMD EPYC, Intel Xeon)."]}